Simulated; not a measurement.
{"series": "Adsorption of the hydrides of Si, P, S and Cl on 4H-SiC(0001), with one H on each top Si atom, beyond DFT", "what_changes": "the element", "about": "These values are gathered from the members' own records, and the series may have further members that aren't given here. A pair of members is compared in the methods that have both. The methods disagree on it if two put it in opposite orders, each by more than any stated margin, and it's otherwise too close to tell if one is within that margin. Signs are counted likewise. A percentage is null where the mean size is within the margin. Agreement between methods doesn't show that they're right.", "quantities": [{"quantity": "adsorption energy, in eV", "methods_and_checks": ["Plane-wave PAW DFT, with one adsorbate in a periodic slab's cell. A learned potential proposed the poses, r²SCAN+rVV10 relaxed the best, and the other functionals took its lowest structure, which they relaxed again on metals and left as it was elsewhere, so another form may be lower in them. Each value is for the lowest structure found in which the adsorbate stays whole, counted from the clean slab and the free adsorbate, and is negative for binding. A member that reacted in every start, or in effect in its lowest structure, is missing. Reactions weren't searched for and no barrier was calculated, so a member with no remark on a lower product may be only metastable too. Members can also differ in their cell, as each one's coverage shows, and unlike surfaces in their slab's thickness and in how fully they're ended. The methods beyond DFT are single points on r²SCAN+rVV10's structures. The RPA takes the whole slab and PBEsol's orbitals, and rSE adds renormalised single excitations. A CCSD(T)-corrected value is RPA+rSE's on the slab, or failing that r²SCAN+rVV10's, plus CCSD(T)'s difference from it on a capped cluster."], "members": [{"member": "SiH4", "note": "1.0 per nm²; no bond to the surface; in r²SCAN+rVV10 its class is unchecked against measurements; in CCSD(T) its class is unchecked against measurements", "CCSD(T)-corrected": -0.12, "RPA+rSE": -0.12, "RPA": -0.09, "r²SCAN+rVV10": -0.13, "rev-vdW-DF2": -0.14, "RPBE-D3": -0.15, "HSE06-D3": -0.21, "ωB97M-V": -0.17}, {"member": "H2S", "note": "1.0 per nm²; no bond to the surface; in r²SCAN+rVV10 its class is unchecked against measurements; in CCSD(T) its class is unchecked against measurements", "CCSD(T)-corrected": -0.11, "RPA+rSE": -0.1, "RPA": -0.08, "r²SCAN+rVV10": -0.11, "rev-vdW-DF2": -0.12, "RPBE-D3": -0.15, "HSE06-D3": -0.18, "ωB97M-V": -0.14}, {"member": "HCl", "note": "1.0 per nm²; no bond to the surface; in r²SCAN+rVV10 its class is unchecked against measurements; in CCSD(T) its class is unchecked against measurements", "CCSD(T)-corrected": -0.1, "RPA+rSE": -0.1, "RPA": -0.06, "r²SCAN+rVV10": -0.11, "rev-vdW-DF2": -0.12, "RPBE-D3": -0.14, "HSE06-D3": -0.17, "ωB97M-V": -0.12}], "agreement": {"margin": 0.05, "all methods": {"on_each_member's_sign": {"agree": 3, "disagree": 0}, "on_each_pair's_order": {"agree": 0, "disagree": 0, "too_close_to_tell": 3}}, "RPA+rSE against CCSD(T)-corrected": {"on_each_member's_sign": {"agree": 3, "disagree": 0}, "on_each_pair's_order": {"agree": 0, "disagree": 0, "too_close_to_tell": 3}, "mean_difference": 0.00333, "mean_absolute_difference_as_percent_of_the_mean_size": 3.0, "mean_absolute_difference_in_changes_between_members_as_percent_of_their_mean_size": null}, "RPA against CCSD(T)-corrected": {"on_each_member's_sign": {"agree": 3, "disagree": 0}, "on_each_pair's_order": {"agree": 0, "disagree": 0, "too_close_to_tell": 3}, "mean_difference": 0.0333, "mean_absolute_difference_as_percent_of_the_mean_size": 30.3, "mean_absolute_difference_in_changes_between_members_as_percent_of_their_mean_size": null}, "r²SCAN+rVV10 against CCSD(T)-corrected": {"on_each_member's_sign": {"agree": 3, "disagree": 0}, "on_each_pair's_order": {"agree": 0, "disagree": 0, "too_close_to_tell": 3}, "mean_difference": -0.00667, "mean_absolute_difference_as_percent_of_the_mean_size": 6.1, "mean_absolute_difference_in_changes_between_members_as_percent_of_their_mean_size": null}, "rev-vdW-DF2 against CCSD(T)-corrected": {"on_each_member's_sign": {"agree": 3, "disagree": 0}, "on_each_pair's_order": {"agree": 0, "disagree": 0, "too_close_to_tell": 3}, "mean_difference": -0.0167, "mean_absolute_difference_as_percent_of_the_mean_size": 15.2, "mean_absolute_difference_in_changes_between_members_as_percent_of_their_mean_size": null}, "RPBE-D3 against CCSD(T)-corrected": {"on_each_member's_sign": {"agree": 3, "disagree": 0}, "on_each_pair's_order": {"agree": 0, "disagree": 0, "too_close_to_tell": 3}, "mean_difference": -0.0367, "mean_absolute_difference_as_percent_of_the_mean_size": 33.3, "mean_absolute_difference_in_changes_between_members_as_percent_of_their_mean_size": null}, "HSE06-D3 against CCSD(T)-corrected": {"on_each_member's_sign": {"agree": 3, "disagree": 0}, "on_each_pair's_order": {"agree": 0, "disagree": 0, "too_close_to_tell": 3}, "mean_difference": -0.0767, "mean_absolute_difference_as_percent_of_the_mean_size": 69.7, "mean_absolute_difference_in_changes_between_members_as_percent_of_their_mean_size": null}, "ωB97M-V against CCSD(T)-corrected": {"on_each_member's_sign": {"agree": 3, "disagree": 0}, "on_each_pair's_order": {"agree": 0, "disagree": 0, "too_close_to_tell": 3}, "mean_difference": -0.0333, "mean_absolute_difference_as_percent_of_the_mean_size": 30.3, "mean_absolute_difference_in_changes_between_members_as_percent_of_their_mean_size": null}}}]}